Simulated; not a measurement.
{"formula": "Cu6GaO8Br", "space_group": "Fm-3m", "property": "magnetic ground state among collinear orders", "method": {"name": "r²SCAN", "program": "dft", "known_error": "On insulators without a U in our tests, it told rightly whether a magnet has a net moment or is an antiferromagnet in 124 of 135, missed measured ordered moments by 0.4 μB on average, and gave an order to 9 of 22 that really have none. Its competing phases and elements may have used any of our builds. Put on one zero, their energies agreed within 0.13 meV per atom in nine of ten, but about one magnetic run in fifty ended in another state."}, "notes": ["The moments are spins alone, and a site's is that within a sphere whose radius is about 0.4 of its atom's shortest bond."], "caution": "Some of these results are doubtful; see the notes after them.", "values": {"magnetic_order": "antiferromagnetic", "kind_of_order_is_decided_in_this_method": false, "net_moment_μB_per_formula_unit": 0.0, "site_moments_μB": {"Cu": {"from": -0.55, "to": 0.55}, "O": [0.15, -0.15, 0.08, -0.08, 0.03, -0.03]}, "list_of_orders": [{"order": "parallel spins", "energy_meV_per_magnetic_atom": 0}, {"order": "spins opposed in 1/3 of the Cu–Cu pairs at 3.18 Å, 1/3 of the bridged Cu–Cu pairs at 4.50 Å and 2/3 at 6.36 Å", "energy_meV_per_magnetic_atom": 5.8}, {"order": "the ground state's order (spins opposed in 5/12 of the Cu–Cu pairs at 3.18 Å, half of the bridged Cu–Cu pairs at 4.50 Å and half at 6.36 Å)", "energy_meV_per_magnetic_atom": 6.2}]}, "structure": {"cell": {"a": 8.995}, "sites": [["Cu", "24d", 0, 0.25, 0.25], ["Ga", "4a", 0, 0, 0], ["Br", "4b", 0.5, 0.5, 0.5], ["O", "32f", 0.1388, 0.1388, 0.1388]], "relaxed_in": "r²SCAN", "starting_structure": "a guess, made by putting other elements into a structure that a learned potential had relaxed, and scaling its cell"}, "ground_state": {"method": "r²SCAN", "program": "dft", "energy_above_hull_meV_per_atom": 0}, "notes_on_the_results": {"notes": ["The lowest orders lie so close that the rougher and the final runs rank them differently, so the kind of order isn't decided.", "By their coarse meshes of k-points, the list's energies can be several meV off.", "Spins are opposed in half of the Cu–Cu pairs at 3.18 Å and in half at 4.50 Å. The pairs that Br bridges at over 140° are Cu–Br–Cu at 6.36 Å (180°), half opposed.", "This is the lowest state found from ten collinear starts. The list's distances and energies, per magnetic atom, are from rougher runs with fewer k-points, on the structure relaxed from parallel spins. With the two compared states relaxed and with the full k-points, this state lies 1.5 meV per magnetic atom below parallel spins. The list leaves out further states, from +8.3 up. The atoms that count as magnetic here are 5/6 of the Cu.", "In its magnetic order, a distortion strains the crystal by up to 1.3% and shifts atoms by up to 0.08 Å, which is averaged out in the structure that is given. Before that averaging, 2/3 of Cu has 4 O (1 at 1.87, 1 at 1.88 and 2 at 1.89 Å), 1/6 has 4 O (2 at 1.85 and 2 at 1.86 Å) and 1/6 has 4 O (3 at 1.92 and 1 at 1.93 Å).", "Without a U, the gap in r²SCAN of a compound with moments on an open d shell can be several times too narrow."]}}